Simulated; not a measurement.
{"formula": "Y3Pt5Si", "space_group": "Imma", "property": "electric field gradients and quadrupole couplings", "method": {"name": "r²SCAN", "program": "dft", "known_error": "These runs use's own PAW data, which differ from the ground state's."}, "notes": ["The gradients are for atoms at rest. Vzz is the tensor's principal value of largest size. A site's number counts its element's sites in the structure's order.", "Spin–orbit coupling is left out, which can move the gradients at and beside Pt. In our tests it moved some heavy elements' by next to nothing, and Bi's in Bi₂Se₃ by over half."], "caution": "Some of these results are doubtful; see the notes after them.", "structure": {"cell": {"a": 7.284, "b": 12.563, "c": 7.429}, "sites": [["Y", "4e", 0, 0.25, 0.6406], ["Y", "8h", 0, 0.0504, 0.2792], ["Pt", "4c", 0.25, 0.25, 0.25], ["Pt", "16j", 0.2055, 0.107, 0.9371], ["Si", "4e", 0, 0.25, 0.0344]], "relaxed_in": "r²SCAN", "starting_structure": "a guess, made by putting other elements into another crystal's structure, and relaxing or resizing it with learned potentials"}, "values": {"sites": {"Y1": {"Vzz_1e21_V_per_m2": 2.17, "asymmetry": 0.82}, "Y2": {"Vzz_1e21_V_per_m2": 1.46, "asymmetry": 0.9}, "Pt1": {"Vzz_1e21_V_per_m2": -18.3, "asymmetry": 0.29, "Vzz_axis": "at 20° to its shortest bond (to Si)"}, "Pt2": {"Vzz_1e21_V_per_m2": 20.7, "asymmetry": 0.38, "Vzz_axis": "at 89° to its shortest bond (to Si)"}, "Si": {"Vzz_1e21_V_per_m2": null}}}, "ground_state": {"method": "r²SCAN", "program": "dft", "energy_above_hull_meV_per_atom": 0, "magnetic_order": "none"}, "notes_on_the_results": {"notes": ["In 10²¹ V/m², Vzz comes out as +0.11 (asymmetry 0.34) at Si. That isn't given as a value, since it changes much with the k-points.", "At Pt1, a coarser mesh of k-points changes the gradient by 13%.", "By Löwdin's projections in the DFT code, Pt1's d orbitals hold 9.06 electrons, and dxy + dx²−y² − (dxz + dyz)/2 − dz² is +0.15, with z along the axis of Vzz; Pt2's d orbitals hold 9.04 electrons, and dxy + dx²−y² − (dxz + dyz)/2 − dz² is −0.04, with z along the axis of Vzz. These counts move charge from anions to cations, so they compare only between sites with like neighbours, and to about 0.03 electron. A positive imbalance makes Vzz more positive, but uneven p orbitals, which aren't counted, often outweigh it.", "The gradient at Pt1 and Pt2 is what is left of large parts that cancel.", "At Y1 and Y2, a coarser mesh of k-points may change the gradient by up to a quarter, or by 0.04 × 10²¹ V/m² where it is small.", "We haven't compared a gradient at Pt1 and Pt2 with measurement, so the known error doesn't cover it.", "Where the asymmetry is near 1, Vzz's sign and axis say little."]}, "run_times": {"this_property": ["r²SCAN single point with electric field gradients (18 atoms, 576 k-points): 2.2 min on 4 vCPUs (Intel Xeon).", "r²SCAN single point with electric field gradients on a coarser k-mesh as a check (18 atoms, 245 k-points): 1.9 min on 4 vCPUs (Intel Xeon).", "r²SCAN single point (18 atoms, 245 k-points): 14 s on 16 vCPUs (AMD EPYC).", "Together these used 20 vCPU-minutes."]}}